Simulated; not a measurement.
{"series": "Wet etching by HF₂⁻, with 3 further water molecules: Si–OSiH₃, with OH or NH₂ on the centre", "what_changes": "the number of NH₂ groups on the centre", "about": "These values are gathered from the members' own records, and the series may have further members that aren't given here. A pair of members is compared in the methods that have both. The methods disagree on it if two put it in opposite orders, each by more than any stated margin, and it's otherwise too close to tell if one is within that margin. Signs are counted likewise. A percentage is null where the mean size is within the margin. Agreement between methods doesn't show that they're right.", "quantities": [{"quantity": "the free-energy barrier at 25 °C, in kJ/mol, as the largest rise from the separate reactants, their complex or an intermediate", "methods_and_checks": ["Each cluster is a free molecule, whose name gives the bond that breaks after a dash, or as atoms 1 and 2 of its SMILES, and one step's rate isn't a film's etch rate. The functionals' values are def2-TZVPD single points by PySCF 2.15.1, in SMD water unless another continuum is named, on B3LYP-D4's structures, which a learned potential proposed, and with B3LYP-D4's vibrations. Any CCSD(T) is Psi4 1.11's DLPNO, with MP2's correction to the basis limit and ωB97M-V's solvation. The separate reactants are the cluster alone, and the etchant with its waters, each at 1 mol/L but for water, which is pure. Every method's barrier is along the path whose top is the lowest found by ωB97M-V, though it may start from a minimum beside that path, and every method's highest free energy is on that same path, which needn't be the lowest by the other methods. These calculations missed their check against measurements. ωB97M-V's barriers are 13 kJ/mol (17%) off on average for molecules in water, and order 49 of 53 clearly different pairs rightly, but its differences are about as far off as the measured ones are large. Against films' etch rates it's 27 kJ/mol (30%) off for Si, Ge and their compounds, and 44 (54%) too low for metals' oxides. It orders only 24 of 35 clear pairs of films rightly, and wrongly makes nitride faster than silica in dilute HF, and Ge slower than Si in H₂O₂."]}, {"quantity": "the path's highest free energy above the separate reactants at 25 °C, in kJ/mol", "methods_and_checks": ["Each cluster is a free molecule, whose name gives the bond that breaks after a dash, or as atoms 1 and 2 of its SMILES, and one step's rate isn't a film's etch rate. The functionals' values are def2-TZVPD single points by PySCF 2.15.1, in SMD water unless another continuum is named, on B3LYP-D4's structures, which a learned potential proposed, and with B3LYP-D4's vibrations. Any CCSD(T) is Psi4 1.11's DLPNO, with MP2's correction to the basis limit and ωB97M-V's solvation. The separate reactants are the cluster alone, and the etchant with its waters, each at 1 mol/L but for water, which is pure. Every method's barrier is along the path whose top is the lowest found by ωB97M-V, though it may start from a minimum beside that path, and every method's highest free energy is on that same path, which needn't be the lowest by the other methods. These calculations missed their check against measurements. ωB97M-V's barriers are 13 kJ/mol (17%) off on average for molecules in water, and order 49 of 53 clearly different pairs rightly, but its differences are about as far off as the measured ones are large. Against films' etch rates it's 27 kJ/mol (30%) off for Si, Ge and their compounds, and 44 (54%) too low for metals' oxides. It orders only 24 of 35 clear pairs of films rightly, and wrongly makes nitride faster than silica in dilute HF, and Ge slower than Si in H₂O₂."], "members": [{"member": "Si(OH)₃–OSiH₃", "ωB97M-V": 54.3, "PBE0-D3(BJ)": 54.3, "r²SCAN-D4": 41.3, "LC-ωPBE-D3(BJ)": 61.2, "CCSD(T)": 66.5, "ωB97M-V in C-PCM": 50.2}, {"member": "Si(NH₂)(OH)₂–OSiH₃", "ωB97M-V": 47.8, "PBE0-D3(BJ)": 47.6, "r²SCAN-D4": 35.2, "LC-ωPBE-D3(BJ)": 53.6, "CCSD(T)": 56.5, "ωB97M-V in C-PCM": 52.5}, {"member": "Si(NH₂)₂(OH)–OSiH₃", "ωB97M-V": 48.9, "PBE0-D3(BJ)": 54.4, "r²SCAN-D4": 40.7, "LC-ωPBE-D3(BJ)": 56.0, "ωB97M-V in C-PCM": 57.3}, {"member": "Si(NH₂)₃–OSiH₃", "ωB97M-V": 59.2, "PBE0-D3(BJ)": 59.1, "r²SCAN-D4": 49.4, "LC-ωPBE-D3(BJ)": 66.9, "ωB97M-V in C-PCM": 62.7}], "agreement": {"margin": 4.0, "all methods": {"on_each_member's_sign": {"agree": 4, "disagree": 0}, "on_each_pair's_order": {"agree": 3, "disagree": 1, "too_close_to_tell": 2}}, "PBE0-D3(BJ) against ωB97M-V": {"on_each_member's_sign": {"agree": 4, "disagree": 0}, "on_each_pair's_order": {"agree": 4, "disagree": 0, "too_close_to_tell": 2}, "mean_difference": 1.3, "mean_absolute_difference_as_percent_of_the_mean_size": 2.8, "mean_absolute_difference_in_changes_between_members_as_percent_of_their_mean_size": 43.4}, "r²SCAN-D4 against ωB97M-V": {"on_each_member's_sign": {"agree": 4, "disagree": 0}, "on_each_pair's_order": {"agree": 4, "disagree": 0, "too_close_to_tell": 2}, "mean_difference": -10.9, "mean_absolute_difference_as_percent_of_the_mean_size": 20.7, "mean_absolute_difference_in_changes_between_members_as_percent_of_their_mean_size": 43.4}, "LC-ωPBE-D3(BJ) against ωB97M-V": {"on_each_member's_sign": {"agree": 4, "disagree": 0}, "on_each_pair's_order": {"agree": 5, "disagree": 0, "too_close_to_tell": 1}, "mean_difference": 6.88, "mean_absolute_difference_as_percent_of_the_mean_size": 13.1, "mean_absolute_difference_in_changes_between_members_as_percent_of_their_mean_size": 14.9}, "ωB97M-V in C-PCM against ωB97M-V": {"on_each_member's_sign": {"agree": 4, "disagree": 0}, "on_each_pair's_order": {"agree": 3, "disagree": 1, "too_close_to_tell": 2}, "mean_difference": 3.13, "mean_absolute_difference_as_percent_of_the_mean_size": 9.8, "mean_absolute_difference_in_changes_between_members_as_percent_of_their_mean_size": 97.7}, "CCSD(T) against ωB97M-V": {"on_each_member's_sign": {"agree": 2, "disagree": 0}, "on_each_pair's_order": {"agree": 1, "disagree": 0}, "mean_difference": 10.5, "mean_absolute_difference_as_percent_of_the_mean_size": 20.5, "mean_absolute_difference_in_changes_between_members_as_percent_of_their_mean_size": 53.8}}}]}